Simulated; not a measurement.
{"formula": "PdPt3Ga2", "space_group": "Pmc2_1", "property": "plasma frequency and Fermi velocity", "method": {"name": "r²SCAN", "program": "The DFT code and BoltzTraP2 26.3.1", "known_error": "In our tests on 28 metals, its plasma frequencies missed the measured ones by 13% in the median and were mostly too high, most of all in the magnets Fe and FeSn, at 1.7 and 2.6 times the measured."}, "notes": ["BoltzTraP2 interpolated the bands from 507 irreducible k-points. The sums over the Fermi surface are at 300 K, without spin–orbit coupling. The plasma frequency is Drude's, unscreened. All electrons are taken to have one mean free path λ, which isn't calculated. Correlations that make electrons heavier are left out."], "structure": {"cell": {"a": 4.068, "b": 7.859, "c": 5.567}, "sites": [["Pd", "2a", 0, 0.0439, 0], ["Pt", "2a", 0, 0.3184, 0.3823], ["Pt", "2b", 0.5, 0.182, 0.704], ["Pt", "2b", 0.5, 0.4524, 0.0845], ["Ga", "2a", 0, 0.3557, 0.8396], ["Ga", "2b", 0.5, 0.14, 0.2501]], "relaxed_in": "r²SCAN", "starting_structure": "a guess, made by putting other elements into another crystal's structure, and relaxing or resizing it with learned potentials"}, "values": {"plasma_frequency_eV": 4.15, "rms_fermi_velocity_1e5_m_per_s": 4.76, "resistivity_times_mean_free_path_1e-16_ohm_m2": 15.0, "lowest_plasma_frequency_eV": 3.33, "highest_plasma_frequency_eV": 4.62, "resistivity_times_mean_free_path_along_best_axis_1e-16_ohm_m2": 12.8, "resistivity_times_mean_free_path_along_worst_axis_1e-16_ohm_m2": 21.8}, "ground_state": {"method": "r²SCAN", "program": "dft", "energy_above_hull_meV_per_atom": 0, "magnetic_order": "none"}, "notes_on_the_results": {"notes": ["The plasma frequency is 4.62 eV along b, 4.39 along a and 3.33 along c, with a root mean square of 4.15. On their own k-mesh, these sums have 0.43 states per eV and atom at the Fermi level.", "The resistivity times λ is 12.8 × 10⁻¹⁶ Ω m² along a, 13.2 along b and 21.8 along c, with a harmonic mean of 15.0."]}, "run_times": {"this_property": ["r²SCAN single point with band energies, 5 runs (12 atoms, 240 k-points): from 13 s (bands at 84 k-points) to 52 s (bands at 507 k-points) on 16 vCPUs (AMD EPYC), summing to 2.9 min.", "BoltzTraP2, band interpolation and Boltzmann transport, 3 runs (12 atoms, 4 bands): from 5 s (84 irreducible k-points) to 6 s (507 irreducible k-points) on 4 vCPUs (AMD EPYC), summing to 16 s.", "Together these used 47 vCPU-minutes."]}}